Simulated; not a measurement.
{"formula": "PaUAs4", "space_group": "P4mm", "property": "plasma frequency and Fermi velocity", "method": {"name": "r²SCAN", "program": "The DFT code and BoltzTraP2 26.3.1", "known_error": "In our tests on 28 metals, its plasma frequencies missed the measured ones by 13% in the median and were mostly too high, most of all in the magnets Fe and FeSn, at 1.7 and 2.6 times the measured."}, "notes": ["BoltzTraP2 interpolated the bands from 1309 irreducible k-points. The sums over the Fermi surface are at 300 K, without spin–orbit coupling. The plasma frequency is Drude's, unscreened. All electrons are taken to have one mean free path λ, which isn't calculated. Correlations that make electrons heavier are left out.", "In reality an actinide's 5f bands are much changed by spin–orbit coupling and by correlation, which are left out, so these figures are only a rough guide wherever those bands reach the Fermi level.", "These are the figures of the magnetic order that is given, and can change much with that order.", "The remaining notes are on the crystal's structure and ground state.", "Few compounds of Pa have been made, so a missing competing phase is likelier than usual.", "A partly filled 5f shell has several states in r²SCAN, and a calculation can end in one that is up to 0.1 eV per atom above the lowest, with another gap and another ranking of the magnetic orders. In our tests, r²SCAN's volumes for metals with moments on uranium ran from 4% too small to 7% too large.", "DFT can miss strong correlation in the 5f bands of protactinium and uranium, so the real states at the Fermi level may be quite different.", "r²SCAN can give a metal moments that are too large, or that the real one lacks, and can choose the wrong order."], "caution": "The crystal's structure or ground state is in some doubt; see the notes after the results.", "values": {"plasma_frequency_eV": 3.82, "rms_fermi_velocity_1e5_m_per_s": 5.33, "resistivity_times_mean_free_path_1e-16_ohm_m2": 20.1, "lowest_plasma_frequency_eV": 1.48, "highest_plasma_frequency_eV": 4.56, "resistivity_times_mean_free_path_along_best_axis_1e-16_ohm_m2": 14.4, "resistivity_times_mean_free_path_along_worst_axis_1e-16_ohm_m2": 94.2}, "structure": {"cell": {"a": 3.996, "c": 8.258}, "sites": [["Pa", "1a", 0, 0, 0], ["U", "1b", 0.5, 0.5, 0.4397], ["As", "1a", 0, 0, 0.3544], ["As", "1b", 0.5, 0.5, 0.0783], ["As", "2c", 0.5, 0, 0.723]], "relaxed_in": "r²SCAN", "starting_structure": "a guess, made by putting other elements into another crystal's structure, and relaxing or resizing it with learned potentials"}, "ground_state": {"method": "r²SCAN", "program": "dft", "energy_above_hull_meV_per_atom": 0, "magnetic_order": "antiferromagnetic", "kind_of_order_is_decided_in_this_method": false}, "notes_on_the_results": {"notes": ["The plasma frequency is 4.56 eV in the ab plane and 1.48 along c, with a root mean square of 3.82. On their own k-mesh, these sums have 0.43 states per eV and atom at the Fermi level.", "The resistivity times λ is 14.4 × 10⁻¹⁶ Ω m² in the ab plane and 94.2 along c, with a harmonic mean of 20.1.", "The remaining notes are on the crystal's structure and ground state.", "The ground state's moments on uranium are the spins alone, without the orbital moments that spin–orbit coupling brings. The real moments on uranium, and their order, may be quite different, and in many such metals they vanish.", "The magnetic order is undecided, since the lowest states are too close to rank with confidence."]}, "run_times": {"this_property": ["r²SCAN single point with band energies, 10 runs (12 atoms, 324 k-points, spin-polarised): from 16 s (bands at 40 k-points) to 3.4 min (bands at 320 k-points) on 16 vCPUs, summing to 18 min.", "BoltzTraP2, band interpolation and Boltzmann transport, 5 runs (12 atoms, 20 bands): from 7 s (98 irreducible k-points) to 21 s (1,309 irreducible k-points) on 4 vCPUs, summing to 53 s.", "Together these used 4.8 vCPU-hours."]}}